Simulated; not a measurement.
{"formula": "TlTaSi3O9", "space_group": "P-6c2", "property": "orbital make-up of the electronic states", "method": {"name": "r²SCAN, with Löwdin's projections of the states", "program": "our DFT code", "known_error": "In our tests on 61 crystals, our DFT code and VASP agreed within 0.05 eV on a centre and 1 point on a share nine times in ten, but another choice of orbitals often changes a share by 10 to 60% of itself, and typically moves a centre by 0.1 eV, or by 0.3 for an early metal's d and 0.7 for a metal's p."}, "notes": ["Our DFT code projects the states on free atoms' orbitals, made orthogonal by Löwdin's method, and our own script averages over energy, so counts and shares are approximate.", "A shell's centre is the mean energy of the middle 80% of its filled states, over all its element's atoms, and its marks are the means around their 10% and 90% points. Its count includes its share of the bonds, so a formally empty shell has one too.", "What a shell has below the lowest energy that is counted, as in the 2s bands of N, O and F, is left out, so its count can be short.", "Energies are from the valence-band top, and states are counted down to −12 eV, or −17 for Tl 6s. A shell may have gaps between its marks, so its centre is a mean and needn't be a level. Weight in a distant band can pull a mark far out, and the centre too.", "The shares of the highest filled and the lowest empty state are means over any states that are degenerate with them. Those within 0.3 eV can differ, since a flatter band nearby can outweigh that state.", "The rest of the states lies in shells that aren't named, such as most elements' outer s, or in no orbital, as between the atoms. Most metals' empty p shells aren't projected on, so their neighbours' counts and shares take in part of that weight.", "These states are calculated without spin–orbit coupling, which would split Ta 5d and Tl 6p.", "The remaining notes are on the crystal's structure and ground state.", "In a wide-gap oxide of Ti, V, Nb, Ta, Mo or W, the gap in r²SCAN is typically 0 to 15% below the measured edge of absorption, by our tests.", "With spin–orbit coupling a gap in r²SCAN is usually too narrow, so it needn't be nearer the real one than the gap without."], "structure": {"cell": {"a": 6.847, "c": 9.831}, "sites": [["Tl", "2a", 0, 0, 0], ["Ta", "2c", "1/3", "2/3", 0], ["Si", "6k", 0.4564, 0.0533, 0.25], ["O", "6k", 0.4202, 0.2718, 0.25], ["O", "12l", 0.0943, 0.4347, 0.1154]], "relaxed_in": "r²SCAN", "starting_structure": "a guess, made by putting other elements into another crystal's structure, and relaxing or resizing it with learned potentials"}, "values": {"filled_shells": {"Tl 6s": {"electrons_per_atom": 1.9, "centre_eV": -1.9, "lower_mark_eV": -4.4, "upper_mark_eV": -0.2}, "Tl 6p": {"electrons_per_atom": 0.4, "centre_eV": -2.6, "lower_mark_eV": -4.5, "upper_mark_eV": -1.0}, "Ta 5d": {"electrons_per_atom": 2.3, "centre_eV": -4.06, "lower_mark_eV": -6.3, "upper_mark_eV": -1.9}, "Si 3p": {"electrons_per_atom": 0.9, "centre_eV": -4.59, "lower_mark_eV": -6.6, "upper_mark_eV": -2.0}, "O 2p": {"electrons_per_atom": 5.1, "centre_eV": -2.8, "lower_mark_eV": -6.2, "upper_mark_eV": -0.7}}, "shares_within_0.3_eV_of_the_valence_band_top_percent": {"O 2p": 83, "Tl 6s": 15, "Ta 5d": 1, "the rest": 1}, "shares_within_0.3_eV_of_the_conduction_band_bottom_percent": {"Ta 5d": 69, "O 2p": 14, "Si 3p": 6, "Tl 6p": 5, "the rest": 6}, "shares_of_the_highest_filled_state_percent": {"O 2p": 76, "Tl 6s": 21, "Ta 5d": 1, "the rest": 1}, "shares_of_the_lowest_empty_state_percent": {"Ta 5d": 61, "Tl 6p": 14, "O 2p": 11, "Si 3p": 6, "the rest": 8}}, "ground_state": {"method": "r²SCAN", "program": "our DFT code", "energy_above_hull_meV_per_atom": 0, "magnetic_order": "none"}, "run_times": {"this_property": ["Our DFT code, r²SCAN single point with density of states (28 atoms, 75 k-points, 600-point k-mesh for the density of states): 24 s on 16 vCPUs (AMD EPYC)."]}}